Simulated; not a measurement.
{"property": "nucleation of a metal on a surface: a small cluster, flat against heaped", "metal": "Sb", "atoms": 5, "substrate": "hydroxylated α-Al₂O₃(0001), with 15.3 bridging OH per nm²", "series": ["Sb clusters on hydroxylated α-Al₂O₃(0001), with 15.3 bridging OH per nm², by the number of atoms", "Clusters of 5 atoms on hydroxylated α-Al₂O₃(0001), with 15.3 bridging OH per nm², by the metal", "Clusters of 5 Sb atoms, by the substrate"], "slab": "The slab was cut from the bulk crystal, with 4 Al–O₃–Al layers, of which the lowest is held. Each outer Al was replaced by three H. Its back is bare and relaxed. Its cell has 154 atoms.", "method": "Plane-wave PAW DFT, with a dipole correction, a 2×2 k-mesh and 0.03 eV of Gaussian smearing, from which the energies are extrapolated to none. r²SCAN+rVV10 (cutoff 570 eV) chose the structures. PBEsol (510 eV) and rev-vdW-DF2 (510 eV) relaxed those again wherever they give a value, with no wider search. All are on r²SCAN+rVV10's lattice. In the DFT code each final energy had a search for lower electronic states with collinear spins, which doesn't try every magnetic order. There is no spin–orbit, zero-point or thermal term, and no vibrations were calculated. The free atom is in each method's lowest state, which needn't be the real atom's.", "search": "The learned potentials PET-MAD-S v1.6.0 and PET-OMat-S v1.0.0 (with D3) and a third one relaxed 510 random, grown and altered starts, and any that split or came within 4.3 Å of its periodic image was dropped. r²SCAN+rVV10 at 450 eV on a 1×1 k-mesh shifted off Γ began to relax 19 of their low structures, and went on with 11, of which 4 had the full settings. A potential also chose some of the relaxations' steps, but every structure here ends on DFT's own forces (at most 0.06 eV/Å, or 0.08 in the other relaxed methods).", "definitions": "A cluster is heaped if an atom sits on top of others, or stands over 1.2 Å above one and clearly further from the slab, so an upright one counts. Any other is called flat, and can be tilted, puckered or even three-dimensional. Either may be a saddle. One under which a bond of the slab has parted counts apart, as reacted. Reactions, alloying and defects weren't searched for. But for their difference, the energies are of the lower of flat and heaped, and a positive binding is a gain.", "known_errors": "This method missed our own marks against measurements. In r²SCAN+rVV10, dimers' binding on metals had a median error of 47% (0.09 eV; always guessing the measured median gives 34%), too strong in 6 of 14, with the right sign in 10 of 11 changes over 0.1 eV. Lone atoms' binding, nearly all on metals, had a median error of 26% (0.53 eV; always guessing the measured median gives 15%), too strong in 21 of 26, with the right sign in 48 of 62 changes over 0.1 eV. Whether the flat cluster of six is the lower gave the observed wetting in 50 of 59 pairs, and wrongly said 'wets' in 9 and 'does not wet' in 0, while guessing that metals alone are wetted gets 50. No nitride, silica or passivated face was among these. A search of twice the effort from another seed, on 25 random pairs of this sort, ended over 0.1 eV lower for 8 of 129 structures and as much higher for 1 (by at most 1.2 eV, or 11% of that one's binding against free atoms). It found 6 forms that the first hadn't, and missed 3. With a denser mesh (and a metal one layer thicker) or a wider sheet, the binding per atom of 12 clusters of four against free atoms moved by at most 0.09 eV (2%). Heaped less flat moved by at most 0.11 eV (10% of its mean size), but for one case whose new search missed the lowest heap, by 2.0 eV.", "energies_eV": {"binding per atom, against lone adatoms": {"r²SCAN+rVV10": 1.82, "PBEsol": 1.93, "rev-vdW-DF2": 1.8}, "binding of the last atom, against a lone adatom": {"r²SCAN+rVV10": 1.19, "PBEsol": 1.25, "rev-vdW-DF2": 1.16}, "binding per atom, against free atoms": {"r²SCAN+rVV10": 2.27, "PBEsol": 2.52, "rev-vdW-DF2": 2.41}, "binding against two clusters, of 3 and 2 atoms": {"r²SCAN+rVV10": 1.77, "PBEsol": 1.84, "rev-vdW-DF2": 1.61}}, "agreement_on_the_sign": {"binding per atom, against lone adatoms": "all 3 methods agree"}, "forms_not_found": {"flat": "Of the flat structures that r²SCAN+rVV10 followed, 8 became heaped."}, "structures_in_r²SCAN+rVV10": {"surface_cell_ang": [[12.58, 0.0], [-6.29, 10.89]], "heaped": {"shape": "three-dimensional", "raised_atoms": 1, "distances_between_neighbours_ang": [2.83, 2.83, 2.84, 2.87, 2.87, 2.87, 2.88], "each_atom's_nearest_in_the_slab_ang": ["H 2.99", "H 4.98", "H 3.17, H 3.20", "H 2.91, H 3.14", "O 2.96, H 3.04, H 3.08, H 3.20"], "heights_over_the_clean_slab's_highest_atom_but_H_ang": [3.78, 5.61, 3.7, 3.28, 2.92], "largest_move_of_a_slab_atom_but_H_ang": 0.03, "bader_charge_e": 0.07, "atoms'_Hirshfeld_moments_muB": [0.0, 0.1, 0.0, 0.8, 0.1], "moment_of_the_cell_muB": 1.0, "highest_filled_and_lowest_empty_level_on_the_mesh_from_the_vacuum_eV": [-4.72, -3.41], "binding_within_the_cluster_lifted_off_and_frozen_eV": 10.57, "binding_of_that_frozen_cluster_to_the_slab_eV": 0.79, "distance_to_its_periodic_image_ang": 8.6, "atoms_from_its_middle_ang": ["Sb -1.54 -1.08 -0.08", "Sb 0.62 -0.66 1.75", "Sb 1.26 1.39 -0.16", "Sb -1.52 1.71 -0.58", "Sb 1.19 -1.37 -0.94"], "nearest_slab_atoms_ang": ["H -1.90 3.27 -3.01", "O 1.40 -1.15 -3.88", "H -1.03 -1.33 -3.01", "H 0.09 0.60 -3.03", "H 2.60 1.73 -3.01", "H 2.15 -0.53 -3.87"]}}, "lone_adatom": {"binding_against_the_free_atom_eV": {"r²SCAN+rVV10": 0.45, "PBEsol": 0.59, "rev-vdW-DF2": 0.61}, "in_r²SCAN+rVV10": {"each_atom's_nearest_in_the_slab_ang": ["O 2.19"], "heights_over_the_clean_slab's_highest_atom_but_H_ang": [2.21], "largest_move_of_a_slab_atom_but_H_ang": 0.11, "bader_charge_e": 0.0, "atoms'_Hirshfeld_moments_muB": [0.9], "moment_of_the_cell_muB": 1.0, "highest_filled_and_lowest_empty_level_on_the_mesh_from_the_vacuum_eV": [-3.94, -3.02]}}, "free_atom's_unpaired_electrons": {"r²SCAN+rVV10": 3.0, "PBEsol": 3.0, "rev-vdW-DF2": 3.0, "HSE06+D3(BJ)": 3.0}, "clean_slab_in_r²SCAN+rVV10": {"band_edges_from_the_vacuum_on_a_3x3_mesh_through_Gamma_eV": [-5.57, -0.57]}, "other_runs": "Those of the lone adatom, the clean slab and the other references are in this pair's record of two atoms, and each smaller cluster's in its own.", "run_times": ["relaxations with a learned potential, and not DFT, 5 runs (159 atoms): 1 to 31 s each on one shared H100.", "search for a cluster's structures on the learned potential PET-MAD-S v1.6.0 (159 atoms): 1,214 s on 8 vCPUs (Intel Xeon).", "search for a cluster's structures on the learned potential PET-OMat-S v1.0.0 (159 atoms): 1,424 s on 8 vCPUs (AMD EPYC).", "r²SCAN+rVV10 points of a first look at a cluster, in the DFT code, 7 runs (159 atoms): 114 to 273 s each on 8 vCPUs (AMD EPYC, AMD EPYC 9755).", "r²SCAN+rVV10 points of a first look at a cluster (first steps chosen on PET-MAD-S v1.6.0, corrected to them), in the DFT code, 6 runs (159 atoms): 137 to 289 s each on 8 vCPUs (AMD EPYC, AMD EPYC 9755, Intel Xeon).", "r²SCAN+rVV10 points of a first look at a cluster (first steps chosen on PET-OMat-S v1.0.0, corrected to them), in the DFT code, 6 runs (159 atoms): 128 to 264 s each on 8 vCPUs (AMD EPYC, AMD EPYC 9755, Intel Xeon).", "r²SCAN+rVV10 points that relax a cluster, in the DFT code, 5 runs (159 atoms): 65 to 1,360 s each on 8 vCPUs (AMD EPYC, Intel Xeon).", "r²SCAN+rVV10 points that relax a cluster (first steps chosen on PET-OMat-S v1.0.0, corrected to them), in the DFT code, 3 runs (159 atoms): 221 to 1,055 s each on 8 vCPUs (AMD EPYC, Intel Xeon).", "r²SCAN+rVV10 points that relax a cluster (first steps chosen on PET-MAD-S v1.6.0, corrected to them), in the DFT code, 3 runs (159 atoms): 162 to 525 s each on 8 vCPUs (AMD EPYC, Intel Xeon).", "r²SCAN+rVV10 points that relax a cluster, with the search for lower states (first steps chosen on PET-OMat-S v1.0.0, corrected to them), in the DFT code, 2 runs (159 atoms): 826 to 1,828 s each on 16 vCPUs (Intel Xeon).", "r²SCAN+rVV10 points that relax a cluster, with the search for lower states, in the DFT code, 2 runs (159 atoms): 482 to 719 s each on 16 vCPUs (Intel Xeon).", "PBEsol points that relax a cluster, with the search for lower states, in the DFT code (159 atoms): 1,223 s on 16 vCPUs (Intel Xeon).", "rev-vdW-DF2 points that relax a cluster, with the search for lower states, in the DFT code (159 atoms): 305 s on 16 vCPUs (AMD EPYC).", "r²SCAN+rVV10 single points of a cluster lifted off its slab, with the search for lower states, in the DFT code (5 atoms): 253 s on 8 vCPUs (Intel Xeon)."]}